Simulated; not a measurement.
{"series": "Adsorption of Si2H6 on monoclinic ZrO₂(-111)", "what_changes": "how the surface is ended", "about": "These values are gathered from the members' own records, and the series may have further members that aren't given here. A pair of members is compared in the methods that have both. The methods disagree on it if two put it in opposite orders, each by more than any stated margin, and it's otherwise too close to tell if one is within that margin. Signs are counted likewise. A percentage is null where the mean size is within the margin. Agreement between methods doesn't show that they're right.", "quantities": [{"quantity": "adsorption energy, in eV", "methods_and_checks": ["Plane-wave PAW DFT, with one adsorbate in a periodic slab's cell. A learned potential proposed the poses, r²SCAN+rVV10 relaxed the best, and the other functionals took its lowest structure, which they relaxed again on metals and left as it was elsewhere, so another form may be lower in them. Each value is for the lowest structure found in which the adsorbate stays whole, counted from the clean slab and the free adsorbate, and is negative for binding. A member that reacted in every start, or in effect in its lowest structure, is missing. Reactions weren't searched for and no barrier was calculated, so a member with no remark on a lower product may be only metastable too. Members can also differ in their cell, as each one's coverage shows, and unlike surfaces in their slab's thickness and in how fully they're ended."], "members": [{"member": "bare monoclinic ZrO₂(-111)", "note": "0.8 per nm²; Si bonded to the surface's O at 1.72 Å; the search also met a lower product of a reaction, at -1.37 eV in r²SCAN+rVV10; its class is unchecked against measurements", "r²SCAN+rVV10": -1.01, "rev-vdW-DF2": -0.74, "RPBE-D3": -0.56, "HSE06-D3": -1.28, "ωB97M-V": -1.05}, {"member": "fluorinated monoclinic ZrO₂(-111), with 18.0 F per nm²", "note": "0.8 per nm²; H bonded to the surface's Zr at 2.31 Å; counted from a metastable form of the clean slab; its class is unchecked against measurements", "r²SCAN+rVV10": -0.42, "rev-vdW-DF2": -0.35, "RPBE-D3": -0.3, "HSE06-D3": -0.56, "ωB97M-V": -0.47}, {"member": "hydroxylated monoclinic ZrO₂(-111), with 4.5 bridging OH per nm²", "note": "0.8 per nm²; H bonded to the surface's Zr at 2.04 Å, with 1 Zr–O bond of the slab opened; its class is unchecked against measurements", "r²SCAN+rVV10": -0.83, "rev-vdW-DF2": -0.54, "RPBE-D3": -0.45, "HSE06-D3": -1.18, "ωB97M-V": -0.85}], "agreement": {"margin": 0.05, "all methods": {"on_each_member's_sign": {"agree": 3, "disagree": 0}, "on_each_pair's_order": {"agree": 3, "disagree": 0}}, "rev-vdW-DF2 against r²SCAN+rVV10": {"on_each_member's_sign": {"agree": 3, "disagree": 0}, "on_each_pair's_order": {"agree": 3, "disagree": 0}, "mean_difference": 0.21, "mean_absolute_difference_as_percent_of_the_mean_size": 27.9, "mean_absolute_difference_in_changes_between_members_as_percent_of_their_mean_size": 37.3}, "RPBE-D3 against r²SCAN+rVV10": {"on_each_member's_sign": {"agree": 3, "disagree": 0}, "on_each_pair's_order": {"agree": 3, "disagree": 0}, "mean_difference": 0.317, "mean_absolute_difference_as_percent_of_the_mean_size": 42.0, "mean_absolute_difference_in_changes_between_members_as_percent_of_their_mean_size": 55.9}, "HSE06-D3 against r²SCAN+rVV10": {"on_each_member's_sign": {"agree": 3, "disagree": 0}, "on_each_pair's_order": {"agree": 3, "disagree": 0}, "mean_difference": -0.253, "mean_absolute_difference_as_percent_of_the_mean_size": 33.6, "mean_absolute_difference_in_changes_between_members_as_percent_of_their_mean_size": 35.6}, "ωB97M-V against r²SCAN+rVV10": {"on_each_member's_sign": {"agree": 3, "disagree": 0}, "on_each_pair's_order": {"agree": 3, "disagree": 0}, "mean_difference": -0.0367, "mean_absolute_difference_as_percent_of_the_mean_size": 4.9, "mean_absolute_difference_in_changes_between_members_as_percent_of_their_mean_size": 5.1}}}]}